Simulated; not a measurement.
{"title": "Ordered monolayers of R–OH (R = butyl) on bare monoclinic HfO₂(-111)", "method": "Plane-wave PAW DFT in VASP 6.6.1, at 0 K with no vibrations. rev-vdW-DF2 relaxed the structures, and r²SCAN+rVV10, optB88-vdW and BEEF-vdW are single points on those. The three vdW-DFs use VASP's recommended PAW datasets at 500 eV, and r²SCAN+rVV10 harder ones at 600 eV. The single points have real-space projectors, a dipole correction and on a metal a finer mesh of k-points than the relaxations. Smearing is Gaussian, of 0.15 eV on a metal and otherwise 0.03, and energies are extrapolated to none. At each density, rigid molecules with extended chains were packed from random starts, the learned potential PET-MAD-S with D3 relaxed and varied the best of those, and DFT relaxed the lowest few. The free molecule is the lowest of up to four conformers, with its chain extended. A second search on the potential began from the lowest arrangements of the heads and their protons that it had found with ethyl tails.", "known_errors": "This kind of calculation missed our marks against measured monolayers, each of which was compared at its measured density, or else at the one with the lowest energy per molecule. For 33 layers the change of work function was off by 0.5 to 0.6 eV (69 to 87%, by the functional), mostly too negative, which is about as poor as guessing one value. Only 8 of those were measured from a clean face, and there rev-vdW-DF2 was off by 0.4 eV (56%). The tilts of 22 were off by 23° (109%), mostly too large. The thicknesses of 13 were off by 18%, and the densities of 18 by 19%, both mostly too small. The energies are unchecked. A second, harder search of 55 random layers found a packing over 0.1 eV lower for 3 of them, by up to 0.3 eV (16%). It moved their changes of work function, which depend strongly on the packing, by about 0.14 eV (12%) on average, and by up to 1.6 eV. Finer k-points moved 16 layers' energies by at most 0.02 eV (0.3% on average). The layer is a perfect crystal with at most three molecules in its cell, on a flat face. So small a cell can space the heads unevenly, which overstates a layer's crowding. A real layer has disordered chains, domains and pinholes, and may rebuild the face, as thiolates do on Cu, Ag and Au by binding adatoms. The search started from the stated form of the head, with acidic protons free to move, so another form may be lower. No barrier to forming the layer, or to its falling apart, was calculated. The energies leave out the entropy that a gas loses on binding, and any solvent, so they don't by themselves say which density forms. ", "face": {"name": "bare monoclinic HfO₂(-111)", "made": "The slab was cut from the bulk crystal, with 3 trilayers, of which the lowest is held. Its back is bare and relaxed. It keeps the lattice constants of r²SCAN+rVV10, and was relaxed again in each layer's own cell."}, "molecule": {"formula": "C₄H₁₀O", "smiles": "OCCCC", "R": "butyl"}, "equation": "R–OH → RO* + H*", "notation": "* marks what is on the face, and a negative energy is downhill from the clean face and the gas. The H* is on one of the face's anions. A tilt is from the face's normal, and the thickness runs from the clean face's highest atom to each molecule's highest, both other than H, and is averaged over the cell's molecules. The change of work function is that of the vacuum level over the face, against that under the slab. It leaves out band bending.", "layers": [{"molecules_per_nm²": 4.58, "area_per_molecule_Å²": 21.8, "molecules_in_the_cell": 2, "k_points": "3×3", "energy_of_the_equation_per_molecule_eV": {"rev-vdW-DF2": -1.69, "r²SCAN+rVV10": -1.85, "optB88-vdW": -1.88, "BEEF-vdW": -1.23}, "energy_per_area_in_rev-vdW-DF2_eV_per_nm²": -7.7, "change_of_work_function_eV": {"rev-vdW-DF2": -1.55, "r²SCAN+rVV10": -1.52, "optB88-vdW": -1.55, "BEEF-vdW": -1.47}, "tilt_of_each_tail_degrees": [64, 6], "thickness_Å": 4.6, "gauche_bonds_within_the_cell's_tails": 0, "each_molecule's_bonds_to_the_face_Å": ["O–Hf 2.29", "O–Hf 2.10"], "packings_relaxed_with_the_potential": 407, "DFT's_other_packings_above_it_eV_per_molecule": [0.05, 0.09], "notes_on_the_results": {"doubts": ["Protons moved as it relaxed. In each cell the molecules have given 1 to the face, where by the equation they give 2. The values are of the relaxed structure."]}}, {"molecules_per_nm²": 2.29, "area_per_molecule_Å²": 43.7, "molecules_in_the_cell": 1, "k_points": "3×3", "energy_of_the_equation_per_molecule_eV": {"rev-vdW-DF2": -1.89, "r²SCAN+rVV10": -2.07, "optB88-vdW": -2.07, "BEEF-vdW": -1.47}, "energy_per_area_in_rev-vdW-DF2_eV_per_nm²": -4.3, "change_of_work_function_eV": {"rev-vdW-DF2": -0.71, "r²SCAN+rVV10": -0.68, "optB88-vdW": -0.7, "BEEF-vdW": -0.63}, "tilt_of_each_tail_degrees": [74], "thickness_Å": 3.0, "gauche_bonds_within_the_cell's_tails": 0, "each_molecule's_bonds_to_the_face_Å": ["O–Hf 2.02"], "packings_relaxed_with_the_potential": 171, "DFT's_other_packings_above_it_eV_per_molecule": [0.0, 0.02]}], "between_the_densities": {"molecules_per_nm²_with_the_lowest_energy_per_molecule": {"rev-vdW-DF2": 2.29, "r²SCAN+rVV10": 2.29, "optB88-vdW": 2.29, "BEEF-vdW": 2.29}, "one_density_is_within_0.05_eV_of_the_lowest_in_every_method": true, "energy_of_each_added_molecule_eV": {"from 2.29 to 4.58 per nm²": {"rev-vdW-DF2": -1.5, "r²SCAN+rVV10": -1.6, "optB88-vdW": -1.7, "BEEF-vdW": -1.0}}, "note": "An added molecule's energy is a small difference between two layers, which magnifies their errors several times."}, "structure_of_one_layer": {"molecules_per_nm²": 4.58, "cell_Å": [[6.265, 3.678, 0.0], [-5.605, 3.678, 0.0], [0.0, 0.0, 36.0]], "atoms_Å": ["O -3.95 3.17 1.00 held", "O 4.99 4.09 1.45 held", "O -1.22 4.18 1.55 held", "Hf -2.43 2.31 1.90 held", "O 2.56 4.31 1.95 held", "Hf 3.79 2.56 2.16 held", "Hf 0.65 3.77 2.45 held", "O 1.77 1.99 2.14 held", "Hf -5.03 3.99 2.42 held", "O 0.22 5.78 2.94 held", "O -0.57 2.21 3.15 held", "O -3.36 3.06 3.49 held", "O 3.73 2.93 4.14", "O 1.04 3.85 4.50", "O 0.23 0.27 4.74", "Hf -0.12 5.71 5.06", "O -1.40 4.10 5.18", "Hf -0.28 2.26 5.26", "Hf -3.35 3.50 5.48", "O -2.20 1.68 5.59", "Hf 2.78 3.79 5.78", "O 1.78 1.83 6.05", "O 1.63 5.60 6.28", "O 4.47 2.85 6.66", "O -0.17 2.82 7.26", "O -3.02 3.60 7.61", "O 2.43 3.70 7.92", "Hf 1.50 1.74 8.18", "O -5.42 3.86 8.37", "Hf 2.02 5.72 8.51", "Hf 4.49 3.26 8.68", "O 0.10 5.11 8.82", "Hf -1.23 3.53 8.76", "O -2.21 1.63 9.05", "O -2.36 5.32 9.30", "O 0.30 2.51 9.88", "O -0.39 7.07 10.85", "C -1.01 6.54 12.05", "C -2.51 6.77 12.07", "C -3.09 6.61 13.48", "C -4.62 6.67 13.50", "H -0.53 7.03 12.92", "H -0.79 5.46 12.11", "H -2.74 7.78 11.69", "H -3.01 6.07 11.39", "H -2.76 5.65 13.92", "H -2.68 7.40 14.14", "H -4.98 7.62 13.08", "H -5.02 6.57 14.52", "H -5.05 5.87 12.88", "O -4.26 2.63 10.52", "C -3.25 2.91 11.48", "C -3.77 2.91 12.91", "C -2.64 2.88 13.94", "C -3.15 2.98 15.37", "H -2.80 3.91 11.27", "H -2.44 2.17 11.38", "H -4.41 3.79 13.08", "H -4.41 2.02 13.05", "H -2.05 1.95 13.80", "H -1.93 3.71 13.73", "H -3.70 3.92 15.54", "H -2.32 2.94 16.10", "H -3.83 2.15 15.60", "H -5.65 3.07 10.81", "H -0.08 1.73 10.34"]}, "run_times": ["rev-vdW-DF2 relaxation of a molecule in VASP, with the learned potential PET-MAD-S choosing the steps, 2 runs (15 atoms): 256 to 331 s each on 32 vCPUs (AMD EPYC).", "single points of a molecule in VASP, in rev-vdW-DF2, optB88-vdW, BEEF-vdW (15 atoms): 272 s on 32 vCPUs (AMD EPYC).", "single points of a molecule in VASP, in r²SCAN+rVV10 (15 atoms): 201 s on 32 vCPUs (AMD EPYC).", "search over packings with the learned potential PET-MAD-S and D3, 6 runs (54 to 66 atoms): 371 to 655 s each on 32 vCPUs (AMD EPYC, Intel Xeon).", "rev-vdW-DF2 relaxation in VASP, with the learned potential PET-MAD-S choosing the steps, 6 runs (51 to 66 atoms): 294 to 650 s each on 32 vCPUs (AMD EPYC).", "rev-vdW-DF2 relaxation in VASP, with the learned potential PET-MAD-S choosing the steps, 3 runs (36 atoms): 715 to 818 s each on 16 vCPUs (AMD EPYC, Intel Xeon).", "single points in VASP, in rev-vdW-DF2, optB88-vdW, BEEF-vdW, 2 runs (51 to 66 atoms): 319 to 758 s each on 32 vCPUs (AMD EPYC).", "single points in VASP, in r²SCAN+rVV10, 3 runs (36 to 66 atoms): 589 to 1,269 s each on 32 vCPUs (AMD EPYC, Intel Xeon).", "single points in VASP, in rev-vdW-DF2, with spin, 2 runs (51 to 66 atoms): 199 to 436 s each on 32 vCPUs (AMD EPYC, Intel Xeon).", "single points in VASP, in rev-vdW-DF2, optB88-vdW, BEEF-vdW (36 atoms): 701 s on 16 vCPUs (AMD EPYC).", "search over packings with the learned potential PET-MAD-S and D3, 6 runs (45 to 51 atoms): 185 to 289 s each on 16 vCPUs (AMD EPYC, Intel Xeon)."]}